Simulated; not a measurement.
{"series": "Selective deposition: each precursor on a layer of BuCCH [1-hexyne] on bare W(110)", "what_changes": "the precursor", "about": "These values are gathered from the members' own records, and the series may have further members that aren't given here. A pair of members is compared in the methods that have both. The methods disagree on it if two put it in opposite orders, each by more than any stated margin, and it's otherwise too close to tell if one is within that margin. Signs are counted likewise. A percentage is null where the mean size is within the margin. Agreement between methods doesn't show that they're right.", "quantities": [{"quantity": "the whole precursor's adsorption energy on the full layer, in eV", "methods_and_checks": ["Plane-wave PAW DFT on slabs in the DFT code. Learned potentials proposed the structures, r²SCAN+rVV10 converged them, and any other method is a single point on those. Energies have no zero-point terms. Each member has the fastest of its searched reactions, by transition-state theory at 250 °C and 10 Pa, so the sort can change along the series. A product can fall back until its by-product leaves, or until a further step uses it up, which is assumed to take a second. An H atom that splits off an arriving molecule on a metal is assumed not to return. The layer is one packing in a small periodic cell, on an ideal slab, and a missing molecule repeats in every cell. A real layer has a range of gaps, and boundaries and dirt, and can spread aside to make room. A co-reactant can also change it, as by hydrolysing a silane's remaining ligands. So these numbers don't say whether a real film grows. No barrier in a layer has been checked against a measurement. Forty cases on layers were searched again, from another seed and with twice the effort. In r²SCAN+rVV10, 76 bound states moved by 0.06 eV on average (5% of the binding), and three were lower by 0.2 to 0.9 eV. 126 reactions' tops moved by 0.15 eV (13% of their mean distance from the gas's level): 12 were lower by 0.2 to 1.3 eV, and 14 higher by 0.2 to 1.0. So the fastest rate at 250 °C moved over a hundredfold on 17 of 75 faces. Both searches share their potentials and their rules for sites, and can miss the same path. These are calculated steps on ideal slabs, and no forecast of whether or where a film grows, even where the methods agree. A rule that we built on such steps called 22 of 50 published cases of selective deposition rightly (44%), where always saying “no selectivity” gets 25."], "members": [{"member": "Hf(NMe₂)₄ [tetrakis(dimethylamido)hafnium]", "r²SCAN+rVV10": -0.66, "rev-vdW-DF2": -0.55, "optB88-vdW": -0.85}, {"member": "HfCl₄ [hafnium tetrachloride]", "r²SCAN+rVV10": -0.44, "rev-vdW-DF2": -0.37, "optB88-vdW": -0.56}, {"member": "HfCp(NMe₂)₃ [(cyclopentadienyl)tris(dimethylamido)hafnium]", "r²SCAN+rVV10": -0.64, "rev-vdW-DF2": -0.53, "optB88-vdW": -0.84}, {"member": "Mo(CO)₆ [hexacarbonylmolybdenum]", "r²SCAN+rVV10": -0.46, "rev-vdW-DF2": -0.33, "optB88-vdW": -0.59}, {"member": "MoCl₅ [molybdenum pentachloride]", "note": "It's held by a transfer of charge, with no bond, and so this depends on its coverage.", "r²SCAN+rVV10": -1.22, "rev-vdW-DF2": -0.95, "optB88-vdW": -1.21}], "agreement": {"margin": 0.1, "all methods": {"on_each_member's_sign": {"agree": 5, "disagree": 0}, "on_each_pair's_order": {"agree": 8, "disagree": 0, "too_close_to_tell": 2}}, "rev-vdW-DF2 against r²SCAN+rVV10": {"on_each_member's_sign": {"agree": 5, "disagree": 0}, "on_each_pair's_order": {"agree": 8, "disagree": 0, "too_close_to_tell": 2}, "mean_difference": 0.138, "mean_absolute_difference_as_percent_of_the_mean_size": 20.2, "mean_absolute_difference_in_changes_between_members_as_percent_of_their_mean_size": 23.9}, "optB88-vdW against r²SCAN+rVV10": {"on_each_member's_sign": {"agree": 5, "disagree": 0}, "on_each_pair's_order": {"agree": 8, "disagree": 0, "too_close_to_tell": 2}, "mean_difference": -0.126, "mean_absolute_difference_as_percent_of_the_mean_size": 19.0, "mean_absolute_difference_in_changes_between_members_as_percent_of_their_mean_size": 27.8}}}, {"quantity": "the energy of the fastest reaction's top on the full layer, from the reactants, in eV", "methods_and_checks": ["Plane-wave PAW DFT on slabs in the DFT code. Learned potentials proposed the structures, r²SCAN+rVV10 converged them, and any other method is a single point on those. Energies have no zero-point terms. Each member has the fastest of its searched reactions, by transition-state theory at 250 °C and 10 Pa, so the sort can change along the series. A product can fall back until its by-product leaves, or until a further step uses it up, which is assumed to take a second. An H atom that splits off an arriving molecule on a metal is assumed not to return. The layer is one packing in a small periodic cell, on an ideal slab, and a missing molecule repeats in every cell. A real layer has a range of gaps, and boundaries and dirt, and can spread aside to make room. A co-reactant can also change it, as by hydrolysing a silane's remaining ligands. So these numbers don't say whether a real film grows. No barrier in a layer has been checked against a measurement. Forty cases on layers were searched again, from another seed and with twice the effort. In r²SCAN+rVV10, 76 bound states moved by 0.06 eV on average (5% of the binding), and three were lower by 0.2 to 0.9 eV. 126 reactions' tops moved by 0.15 eV (13% of their mean distance from the gas's level): 12 were lower by 0.2 to 1.3 eV, and 14 higher by 0.2 to 1.0. So the fastest rate at 250 °C moved over a hundredfold on 17 of 75 faces. Both searches share their potentials and their rules for sites, and can miss the same path. These are calculated steps on ideal slabs, and no forecast of whether or where a film grows, even where the methods agree. A rule that we built on such steps called 22 of 50 published cases of selective deposition rightly (44%), where always saying “no selectivity” gets 25."], "members": [{"member": "Hf(NMe₂)₄ [tetrakis(dimethylamido)hafnium]", "note": "Hf(NMe₂)₄ → C₈H₂₃HfN₄* + H*, by C–H scission. Its top is a constrained structure, and no saddle.", "r²SCAN+rVV10": 4.02, "rev-vdW-DF2": 4.56, "optB88-vdW": 4.26}, {"member": "HfCl₄ [hafnium tetrachloride]", "note": "HfCl₄ → HfCl₃* + Cl*, where the product has changes beyond this equation (1 more Cl parted from the Hf). Its top is a constrained structure, and no saddle. Somewhere on its path inhibitors have moved across the face, with no barrier calculated for that. Somewhere on its path other bonds changed too, or an inhibitor was pushed up.", "r²SCAN+rVV10": 1.58, "rev-vdW-DF2": 1.86, "optB88-vdW": 1.6}, {"member": "HfCp(NMe₂)₃ [(cyclopentadienyl)tris(dimethylamido)hafnium]", "note": "HfCp(NMe₂)₃ → C₁₁H₂₂HfN₃* + H*, by C–H scission. Its top is a constrained structure, and no saddle.", "r²SCAN+rVV10": 4.52, "rev-vdW-DF2": 4.98, "optB88-vdW": 4.66}, {"member": "Mo(CO)₆ [hexacarbonylmolybdenum]", "note": "Mo(CO)₆ → Mo(CO)₅* + CO*. Its top is a constrained structure, and no saddle.", "r²SCAN+rVV10": 4.1, "rev-vdW-DF2": 4.48, "optB88-vdW": 4.4}, {"member": "MoCl₅ [molybdenum pentachloride]", "note": "MoCl₅ → MoCl₄* + Cl*.", "r²SCAN+rVV10": 0.38, "rev-vdW-DF2": 0.82, "optB88-vdW": 0.88}], "agreement": {"margin": 0.1, "all methods": {"on_each_member's_sign": {"agree": 5, "disagree": 0}, "on_each_pair's_order": {"agree": 9, "disagree": 0, "too_close_to_tell": 1}}, "rev-vdW-DF2 against r²SCAN+rVV10": {"on_each_member's_sign": {"agree": 5, "disagree": 0}, "on_each_pair's_order": {"agree": 9, "disagree": 0, "too_close_to_tell": 1}, "mean_difference": 0.42, "mean_absolute_difference_as_percent_of_the_mean_size": 14.4, "mean_absolute_difference_in_changes_between_members_as_percent_of_their_mean_size": 5.6}, "optB88-vdW against r²SCAN+rVV10": {"on_each_member's_sign": {"agree": 5, "disagree": 0}, "on_each_pair's_order": {"agree": 9, "disagree": 0, "too_close_to_tell": 1}, "mean_difference": 0.24, "mean_absolute_difference_as_percent_of_the_mean_size": 8.2, "mean_absolute_difference_in_changes_between_members_as_percent_of_their_mean_size": 10.4}}}, {"quantity": "the whole precursor's adsorption energy on the layer with one molecule missing, in eV", "methods_and_checks": ["Plane-wave PAW DFT on slabs in the DFT code. Learned potentials proposed the structures, r²SCAN+rVV10 converged them, and any other method is a single point on those. Energies have no zero-point terms. Each member has the fastest of its searched reactions, by transition-state theory at 250 °C and 10 Pa, so the sort can change along the series. A product can fall back until its by-product leaves, or until a further step uses it up, which is assumed to take a second. An H atom that splits off an arriving molecule on a metal is assumed not to return. The layer is one packing in a small periodic cell, on an ideal slab, and a missing molecule repeats in every cell. A real layer has a range of gaps, and boundaries and dirt, and can spread aside to make room. A co-reactant can also change it, as by hydrolysing a silane's remaining ligands. So these numbers don't say whether a real film grows. No barrier in a layer has been checked against a measurement. Forty cases on layers were searched again, from another seed and with twice the effort. In r²SCAN+rVV10, 76 bound states moved by 0.06 eV on average (5% of the binding), and three were lower by 0.2 to 0.9 eV. 126 reactions' tops moved by 0.15 eV (13% of their mean distance from the gas's level): 12 were lower by 0.2 to 1.3 eV, and 14 higher by 0.2 to 1.0. So the fastest rate at 250 °C moved over a hundredfold on 17 of 75 faces. Both searches share their potentials and their rules for sites, and can miss the same path. These are calculated steps on ideal slabs, and no forecast of whether or where a film grows, even where the methods agree. A rule that we built on such steps called 22 of 50 published cases of selective deposition rightly (44%), where always saying “no selectivity” gets 25."], "members": [{"member": "Hf(NMe₂)₄ [tetrakis(dimethylamido)hafnium]", "r²SCAN+rVV10": -0.59, "rev-vdW-DF2": -0.48, "optB88-vdW": -0.76}, {"member": "HfCl₄ [hafnium tetrachloride]", "r²SCAN+rVV10": -0.4, "rev-vdW-DF2": -0.32, "optB88-vdW": -0.5}, {"member": "HfCp(NMe₂)₃ [(cyclopentadienyl)tris(dimethylamido)hafnium]", "r²SCAN+rVV10": -0.66, "rev-vdW-DF2": -0.51, "optB88-vdW": -0.82}, {"member": "Mo(CO)₆ [hexacarbonylmolybdenum]", "r²SCAN+rVV10": -0.48, "rev-vdW-DF2": -0.34, "optB88-vdW": -0.61}, {"member": "MoCl₅ [molybdenum pentachloride]", "note": "It's held by a transfer of charge, with no bond, and so this depends on its coverage.", "r²SCAN+rVV10": -1.33, "rev-vdW-DF2": -1.0, "optB88-vdW": -1.31}], "agreement": {"margin": 0.1, "all methods": {"on_each_member's_sign": {"agree": 5, "disagree": 0}, "on_each_pair's_order": {"agree": 8, "disagree": 0, "too_close_to_tell": 2}}, "rev-vdW-DF2 against r²SCAN+rVV10": {"on_each_member's_sign": {"agree": 5, "disagree": 0}, "on_each_pair's_order": {"agree": 8, "disagree": 0, "too_close_to_tell": 2}, "mean_difference": 0.162, "mean_absolute_difference_as_percent_of_the_mean_size": 23.4, "mean_absolute_difference_in_changes_between_members_as_percent_of_their_mean_size": 26.5}, "optB88-vdW against r²SCAN+rVV10": {"on_each_member's_sign": {"agree": 5, "disagree": 0}, "on_each_pair's_order": {"agree": 8, "disagree": 0, "too_close_to_tell": 2}, "mean_difference": -0.108, "mean_absolute_difference_as_percent_of_the_mean_size": 16.8, "mean_absolute_difference_in_changes_between_members_as_percent_of_their_mean_size": 21.6}}}, {"quantity": "the energy of the fastest reaction's top on the layer with one molecule missing, from the reactants, in eV", "methods_and_checks": ["Plane-wave PAW DFT on slabs in the DFT code. Learned potentials proposed the structures, r²SCAN+rVV10 converged them, and any other method is a single point on those. Energies have no zero-point terms. Each member has the fastest of its searched reactions, by transition-state theory at 250 °C and 10 Pa, so the sort can change along the series. A product can fall back until its by-product leaves, or until a further step uses it up, which is assumed to take a second. An H atom that splits off an arriving molecule on a metal is assumed not to return. The layer is one packing in a small periodic cell, on an ideal slab, and a missing molecule repeats in every cell. A real layer has a range of gaps, and boundaries and dirt, and can spread aside to make room. A co-reactant can also change it, as by hydrolysing a silane's remaining ligands. So these numbers don't say whether a real film grows. No barrier in a layer has been checked against a measurement. Forty cases on layers were searched again, from another seed and with twice the effort. In r²SCAN+rVV10, 76 bound states moved by 0.06 eV on average (5% of the binding), and three were lower by 0.2 to 0.9 eV. 126 reactions' tops moved by 0.15 eV (13% of their mean distance from the gas's level): 12 were lower by 0.2 to 1.3 eV, and 14 higher by 0.2 to 1.0. So the fastest rate at 250 °C moved over a hundredfold on 17 of 75 faces. Both searches share their potentials and their rules for sites, and can miss the same path. These are calculated steps on ideal slabs, and no forecast of whether or where a film grows, even where the methods agree. A rule that we built on such steps called 22 of 50 published cases of selective deposition rightly (44%), where always saying “no selectivity” gets 25."], "members": [{"member": "Hf(NMe₂)₄ [tetrakis(dimethylamido)hafnium]", "note": "Hf(NMe₂)₄ → C₈H₂₃HfN₄* + H*, by C–H scission. Its product has a HfC₈H₂₃N₄ with no bond to the face or the layer. Whether that would stay wasn't calculated.", "r²SCAN+rVV10": 1.0, "rev-vdW-DF2": 1.36, "optB88-vdW": 0.99}, {"member": "HfCl₄ [hafnium tetrachloride]", "note": "HfCl₄ → HfCl₃* + Cl*, where the product has changes beyond this equation (1 more Cl parted from the Hf). Its top is a constrained structure, and no saddle. Somewhere on its path other bonds changed too, or an inhibitor was pushed up.", "r²SCAN+rVV10": 0.78, "rev-vdW-DF2": 1.07, "optB88-vdW": 0.84}, {"member": "HfCp(NMe₂)₃ [(cyclopentadienyl)tris(dimethylamido)hafnium]", "note": "HfCp(NMe₂)₃ → C₁₁H₂₂HfN₃* + H*, by C–H scission. Its product has a HfC₁₁H₂₂N₃ with no bond to the face or the layer. Whether that would stay wasn't calculated.", "r²SCAN+rVV10": 1.79, "rev-vdW-DF2": 2.18, "optB88-vdW": 1.84}, {"member": "Mo(CO)₆ [hexacarbonylmolybdenum]", "note": "Mo(CO)₆ → Mo(CO)₅* + CO*. Its top is a constrained structure, and no saddle. Somewhere on its path other bonds changed too, or an inhibitor was pushed up.", "r²SCAN+rVV10": 1.39, "rev-vdW-DF2": 1.74, "optB88-vdW": 1.78}, {"member": "MoCl₅ [molybdenum pentachloride]", "note": "MoCl₅ → MoCl₄* + Cl*. Somewhere on its path inhibitors have moved across the face, with no barrier calculated for that. Somewhere on its path other bonds changed too, or an inhibitor was pushed up.", "r²SCAN+rVV10": -0.87, "rev-vdW-DF2": -0.81, "optB88-vdW": -0.69}], "agreement": {"margin": 0.1, "all methods": {"on_each_member's_sign": {"agree": 5, "disagree": 0}, "on_each_pair's_order": {"agree": 9, "disagree": 0, "too_close_to_tell": 1}}, "rev-vdW-DF2 against r²SCAN+rVV10": {"on_each_member's_sign": {"agree": 5, "disagree": 0}, "on_each_pair's_order": {"agree": 10, "disagree": 0}, "mean_difference": 0.29, "mean_absolute_difference_as_percent_of_the_mean_size": 24.9, "mean_absolute_difference_in_changes_between_members_as_percent_of_their_mean_size": 12.3}, "optB88-vdW against r²SCAN+rVV10": {"on_each_member's_sign": {"agree": 5, "disagree": 0}, "on_each_pair's_order": {"agree": 9, "disagree": 0, "too_close_to_tell": 1}, "mean_difference": 0.134, "mean_absolute_difference_as_percent_of_the_mean_size": 11.8, "mean_absolute_difference_in_changes_between_members_as_percent_of_their_mean_size": 15.7}}}]}